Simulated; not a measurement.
{"material": "R-3m TlErS₂(0001) on P-1 Nb₂Se₉(010)", "family": "junctions of semiconductors and insulators", "design": {"substrate": "Nb2Se9", "film": "TlErS2", "fit": 1}, "method": "One abrupt interface between two stoichiometric slabs in vacuum, at 0 K, with the film strained to the substrate. Indices are on the axes of each space group's standard setting. Each crystal was relaxed beforehand in r²SCAN+rVV10 in VASP. The learned potential PET-MAD ranked its faces and endings, and with D3 chose the arrangement, and but for magnetic metals and some other magnets set the film's thinning and inner displacements and each slab's far face, which DFT holds as they are. r²SCAN+rVV10 in our DFT code (PAW, 480 eV, dipole correction) relaxed up to 6 Å on each side of the interface, and the same atoms of each slab alone, for up to three pairs of endings. The values are those of the pair with the highest work of separation less the cost of its two cuts, which is the potential's less what the bare slabs gain in DFT. Band edges are those of the unstrained bulk crystals in HSE06, plus any spin–orbit shift from r²SCAN in VASP, lined up by the atoms' potentials in each slab's middle, and followed to the interface along any field there.", "check_against_measurements": {"summary": "The valence offsets were compared with published measurements on 103 pairs, whatever face was measured, and the conduction offsets on 40, many of them derived from measured gaps. They were 0.91 and 0.93 eV off (root mean square). Half of the valence offsets were within 0.38 eV, but 19 missed by over 1 eV, and the worst by 3.9 eV. Sorted afterwards, those with a face that is said to be made neutral by a partly filled plane, or with a warning of a field, did no better than predicting no change, and those with a gap of over 6 eV were about 1.2 eV off. The work and the dipole are unchecked. About a fifth of the library was added after this comparison: most of its magnets, ordered alloys and semimetals, every crystal of over 24 atoms, and those with Pr, Nd or a noble gas.", "properties": {"valence offset": {"bar": "missed, with a mean error in a change of 0.92 eV, against a bar of 0.35 and 1.76 for predicting no change", "least_change_taken_as_resolved": "0.95 eV"}, "conduction offset": {"bar": "missed, with a mean error in a change of 0.70 eV, against a bar of 0.35 and 1.42 for predicting no change", "least_change_taken_as_resolved": "0.95 eV"}}}, "known_limit": "Where our DFT code holds a lanthanide's 4f shell in the core, it uses pslibrary's PAW files with an added f projector. That projector was set by agreement with VASP, so a repeat in VASP isn't wholly independent.", "warnings": ["The 4f electrons of Er are held in the core, as for a trivalent atom, by pslibrary's PAW files with an added f projector that was set by agreement with VASP.", "Nothing tests how far the two crystals would react in time, or whether this interface could be grown. Other faces, endings or oxygen contents can give very different values."], "caution": "Some of these results are doubtful; see the notes after them.", "substrate": {"formula": "Nb2Se9", "space_group": "P-1", "lattice_lengths_A": [8.204, 8.385, 8.469], "face": "(010)", "cells_in_the_ending": 1, "outer_planes_before_relaxing": "Se, Se at 0.6 Å, NbSe at 1.0 Å, Se₄ at 2.4 Å", "on_the_relaxed_bare_face": "each element's outermost atom lies at a depth of 0.0 Å for Se and 1.7 Å for Nb", "hse06_gap_eV": 1.49, "r2scan_rvv10_gap_without_spin_orbit_coupling_eV": 0.92, "spin_orbit_coupling_included": true, "bare_ionisation_energy_eV": 5.81, "bare_electron_affinity_eV": 4.32}, "film": {"formula": "TlErS2", "space_group": "R-3m", "lattice_lengths_A": [3.945, 3.945, 22.409], "face": "(0001)", "cells_in_the_ending": 2, "outer_planes_before_relaxing": "Tl, S₂ at 2.3 Å", "on_the_relaxed_bare_face": "each element's outermost atom lies at a depth of 0.0 Å for Tl, 1.9 Å for S and 3.4 Å for Er", "note": "The lattice lengths are the unstrained crystal's, and the bare levels the strained film's.", "hse06_gap_eV": 1.81, "r2scan_rvv10_gap_without_spin_orbit_coupling_eV": 1.59, "spin_orbit_coupling_included": true, "bare_ionisation_energy_eV": 4.15, "bare_electron_affinity_eV": 2.34}, "fit": "10 cells of TlErS₂(0001) on 2 of Nb₂Se₉(010), with [1-210] along [100], in 138.6 Å² and 252 atoms; the film is strained by +4.9% and −2.0% in the plane and −0.9% along its normal", "values": {"valence_offset_eV": 0.61, "conduction_offset_eV": 0.93, "work_of_separation_J_per_m2": 0.33, "shortest_distance_across_A": 3.16, "interface_dipole_eV": -1.04, "alignment": "staggered (type II), with the lower conduction edge in Nb₂Se₉ and the higher valence edge in TlErS₂"}, "standard_errors": {}, "definitions": {"valence_offset_eV": "The film's valence edge less the substrate's.", "conduction_offset_eV": "The film's conduction edge less the substrate's.", "work_of_separation_J_per_m2": "The energy to part the interface into two relaxed slabs, with the film still strained.", "shortest_distance_across_A": "The shortest distance between an atom of the substrate and one of the film.", "interface_dipole_eV": "How far joining raises the film's levels against the substrate's, from where a common vacuum level puts them."}, "search": ["the learned potential PET-MAD, with D3's dispersion, relaxed 32 placings, and has a work of separation of 0.36 J/m² for this one", "Nb₂Se₉ ends, before relaxing and in one cell of its face, in Se, Se at 0.6 Å, NbSe at 1.0 Å, Se₄ at 2.4 Å", "TlErS₂(0001) is made neutral by a partly filled outer plane, and ends, before relaxing and in 2 cells of its face, in Tl, S₂ at 2.3 Å", "the potential has no spin, and was given Y in place of Er"], "other_endings": [], "bonding": "shortest distance across 3.16 Å (Tl–Nb, the film's atom first); contacts within 1.17 times their covalent radii and 0.7 Å of both atoms' shortest: Tl–Nb 0.7 per nm² at 3.16 Å", "structure": {"cell_A": [[8.204, 0.0, 0.0], [1.27, 16.891, 0.0], [0.0, 0.0, 60.48]], "symbols": "Se Se Nb Se Se Se Se Se Nb Se Se Se Se Nb Se Se Se Se Se Nb Se Se Se Se Nb Se Se Se Se Se Nb Se Se Se Se Nb Se Se Se Se Se Nb Se Se Se Se Nb Se Se Se Se Se Nb Se Se Se Se Nb Se Se Se Se Se Nb Se Se Se Se Nb Se Se Se Se Se Nb Se Se Se Se Nb Se Se Se Se Se Nb Se Se Se Se Nb Se Se Se Se Se Nb Se Se Se Se Nb Se Se Se Se Se Nb Se Se Se Se Nb Se Se Se Se Se Nb Se Se Se Se Nb Se Se Se Se Se Nb Se Se Tl S S Er Er S S Tl Tl S S Er Er S S Tl Tl S S Er Er S S Tl Tl S S Er Er S S Tl Tl S S Er Er S S Tl Tl S S Er Er S S Tl Tl S S Er Er S S Tl Tl S S Er Er S S Tl Tl S S Er Er S S Tl Tl S S Er Er S S Tl Tl S S Er Er S S Tl Tl S S Er Er S S Tl Tl S S Er Er S S Tl Tl S S Er Er S S Tl Tl S S Er Er S S Tl", "substrate_atoms": 132, "positions_from_the_learned_potential_A": [[5.92, 2.76, 6.52], [3.92, 5.5, 7.31], [6.36, 4.61, 8.16], [7.97, 2.73, 7.62], [6.46, 7.17, 8.42], [3.44, 0.72, 9.11], [2.56, 4.49, 8.96], [2.05, 7.99, 9.02], [4.15, 6.57, 9.74], [8.48, 5.78, 9.03], [5.46, 4.1, 10.32], [1.07, 2.54, 11.21], [6.91, 1.44, 11.3], [2.35, 0.2, 11.41], [5.19, 7.36, 12.1], [3.54, 2.41, 12.17], [3.22, 6.12, 12.18], [8.7, 8.07, 12.29], [7.02, 4.42, 13.43], [8.13, 2.04, 13.57], [2.5, 1.21, 13.92], [0.85, 4.33, 14.54], [6.04, 1.08, 14.88], [4.39, 4.2, 15.5], [6.97, 3.37, 15.85], [8.08, 0.99, 16.0], [7.03, 5.79, 17.13], [4.3, 7.73, 17.24], [3.35, 3.0, 17.25], [2.34, 6.49, 17.32], [4.53, 5.22, 18.04], [8.23, 3.97, 18.09], [5.81, 2.86, 18.23], [1.4, 1.2, 19.46], [7.2, 0.09, 19.6], [3.32, 7.29, 19.65], [5.51, 6.01, 20.37], [3.87, 1.06, 20.44], [3.55, 4.77, 20.45], [0.82, 6.71, 20.56], [7.35, 3.07, 21.69], [0.25, 0.69, 21.84], [3.46, 8.3, 22.19], [1.18, 2.98, 22.81], [7.0, 8.17, 23.15], [4.72, 2.85, 23.77], [7.3, 2.02, 24.12], [0.84, 8.08, 24.26], [7.36, 4.44, 25.4], [4.63, 6.38, 25.51], [3.67, 1.64, 25.52], [2.66, 5.17, 25.75], [4.88, 3.87, 26.3], [0.32, 2.62, 26.39], [6.15, 1.52, 26.49], [2.44, 8.38, 27.4], [7.61, 6.78, 28.89], [3.77, 5.98, 28.02], [5.87, 4.54, 28.67], [5.36, 8.08, 28.77], [3.84, 3.36, 28.63], [1.49, 5.42, 29.42], [7.69, 1.45, 30.05], [1.58, 7.99, 29.6], [4.01, 7.09, 30.45], [1.06, 0.77, 31.67], [6.55, 11.2, 6.52], [4.55, 13.95, 7.31], [7.0, 13.06, 8.16], [8.6, 11.18, 7.62], [7.1, 15.61, 8.42], [4.08, 9.17, 9.11], [3.2, 12.93, 8.96], [2.68, 16.43, 9.02], [4.79, 15.01, 9.74], [9.12, 14.22, 9.03], [6.09, 12.55, 10.32], [1.7, 10.99, 11.21], [7.54, 9.89, 11.3], [2.98, 8.64, 11.41], [5.82, 15.81, 12.1], [4.18, 10.86, 12.17], [3.86, 14.57, 12.18], [9.33, 16.51, 12.29], [7.65, 12.87, 13.43], [8.76, 10.48, 13.57], [3.13, 9.65, 13.92], [1.48, 12.77, 14.54], [6.68, 9.53, 14.88], [5.03, 12.65, 15.5], [7.6, 11.82, 15.85], [8.71, 9.44, 16.0], [7.67, 14.24, 17.13], [4.94, 16.18, 17.24], [3.98, 11.44, 17.25], [2.97, 14.94, 17.32], [5.16, 13.66, 18.04], [8.86, 12.42, 18.09], [6.45, 11.3, 18.23], [2.04, 9.65, 19.46], [7.83, 8.53, 19.6], [3.96, 15.73, 19.65], [6.15, 14.46, 20.37], [4.51, 9.51, 20.44], [4.19, 13.21, 20.45], [1.46, 15.16, 20.56], [7.98, 11.51, 21.69], [0.89, 9.13, 21.84], [4.1, 16.75, 22.19], [1.81, 11.42, 22.81], [7.64, 16.62, 23.15], [5.36, 11.29, 23.77], [7.93, 10.46, 24.12], [1.47, 16.53, 24.26], [8.0, 12.88, 25.4], [5.27, 14.83, 25.51], [4.31, 10.09, 25.52], [3.29, 13.61, 25.7], [5.52, 12.3, 26.27], [0.95, 11.07, 26.38], [6.8, 9.96, 26.47], [3.13, 16.89, 27.48], [8.23, 15.18, 28.8], [4.41, 14.36, 27.98], [6.5, 12.93, 28.65], [5.99, 16.43, 28.77], [4.48, 11.75, 28.58], [2.1, 13.73, 29.25], [8.24, 10.0, 29.96], [2.21, 16.25, 29.59], [4.64, 15.37, 30.42], [2.15, 10.06, 30.97], [8.26, 8.03, 53.96], [6.35, 9.06, 52.04], [2.14, 9.11, 52.11], [2.35, 6.79, 50.65], [8.31, 10.2, 50.53], [8.49, 7.88, 49.08], [4.3, 7.93, 49.11], [2.3, 8.98, 46.88], [6.4, 8.98, 46.88], [8.38, 10.13, 44.63], [2.39, 6.75, 44.63], [4.4, 7.86, 43.18], [8.5, 7.86, 43.18], [2.31, 8.96, 41.72], [6.42, 8.96, 41.72], [2.4, 6.73, 39.48], [8.4, 10.11, 39.48], [8.54, 7.84, 37.36], [4.46, 7.81, 37.32], [6.45, 8.94, 35.77], [2.37, 8.92, 35.8], [2.45, 6.64, 34.4], [8.49, 9.98, 34.34], [8.69, 7.73, 32.55], [6.36, 4.66, 53.96], [4.45, 5.68, 52.04], [8.45, 5.73, 52.11], [0.45, 3.42, 50.65], [6.41, 6.82, 50.53], [6.6, 4.51, 49.08], [2.41, 4.55, 49.11], [8.61, 5.6, 46.88], [4.5, 5.6, 46.88], [6.49, 6.75, 44.63], [0.49, 3.37, 44.63], [2.51, 4.48, 43.18], [6.61, 4.48, 43.18], [8.62, 5.59, 41.72], [4.52, 5.59, 41.72], [0.51, 3.35, 39.48], [6.5, 6.73, 39.48], [6.62, 4.43, 37.36], [2.59, 4.41, 37.34], [4.55, 5.56, 35.77], [0.49, 5.53, 35.9], [0.56, 3.3, 34.38], [6.63, 6.62, 34.37], [6.98, 4.38, 32.23], [4.47, 1.28, 53.96], [2.56, 2.3, 52.04], [6.55, 2.35, 52.11], [6.76, 0.04, 50.65], [4.52, 3.44, 50.53], [4.7, 1.13, 49.08], [0.51, 1.17, 49.11], [6.71, 2.23, 46.88], [2.61, 2.23, 46.88], [4.59, 3.37, 44.63], [8.07, 16.88, 44.63], [0.61, 1.1, 43.18], [4.71, 1.1, 43.18], [6.73, 2.21, 41.72], [2.63, 2.21, 41.72], [8.09, 16.86, 39.48], [4.61, 3.35, 39.48], [4.74, 1.06, 37.33], [0.68, 1.04, 37.31], [2.66, 2.17, 35.74], [6.79, 2.16, 35.83], [8.12, 16.77, 34.33], [4.75, 3.27, 34.32], [4.67, 1.17, 32.18], [3.84, 14.79, 53.96], [1.93, 15.82, 52.04], [5.93, 15.87, 52.11], [6.14, 13.55, 50.65], [2.62, 0.06, 50.53], [4.08, 14.64, 49.08], [8.09, 14.69, 49.11], [6.09, 15.74, 46.88], [1.98, 15.74, 46.88], [3.97, 16.88, 44.63], [6.18, 13.5, 44.63], [8.19, 14.61, 43.18], [4.09, 14.61, 43.18], [6.1, 15.72, 41.72], [2.0, 15.72, 41.72], [6.19, 13.49, 39.48], [3.98, 16.86, 39.48], [4.11, 14.59, 37.34], [8.26, 14.55, 37.3], [2.06, 15.68, 35.75], [6.13, 15.68, 35.82], [6.28, 13.38, 34.36], [4.1, 16.77, 34.32], [4.45, 12.19, 32.25], [1.95, 11.41, 53.96], [8.24, 12.44, 52.04], [4.03, 12.49, 52.11], [4.24, 10.17, 50.65], [2.0, 13.57, 50.53], [2.18, 11.26, 49.08], [6.2, 11.31, 49.11], [4.19, 12.36, 46.88], [8.29, 12.36, 46.88], [2.07, 13.5, 44.63], [4.28, 10.13, 44.63], [6.3, 11.23, 43.18], [2.19, 11.23, 43.18], [4.21, 12.34, 41.72], [8.31, 12.34, 41.72], [4.3, 10.11, 39.48], [2.09, 13.49, 39.48], [2.22, 11.2, 37.36], [6.37, 11.19, 37.35], [8.38, 12.27, 35.77], [4.26, 12.28, 35.89], [4.38, 10.07, 34.37], [2.22, 13.37, 34.32], [8.34, 14.46, 32.34]], "relaxed_positions_A": [[5.92, 2.76, 6.52], [3.92, 5.5, 7.31], [6.36, 4.61, 8.16], [7.97, 2.73, 7.62], [6.46, 7.17, 8.42], [3.44, 0.72, 9.11], [2.56, 4.49, 8.96], [2.05, 7.99, 9.02], [4.15, 6.57, 9.74], [8.48, 5.78, 9.03], [5.46, 4.1, 10.32], [1.07, 2.54, 11.21], [6.91, 1.44, 11.3], [2.35, 0.2, 11.41], [5.19, 7.36, 12.1], [3.54, 2.41, 12.17], [3.22, 6.12, 12.18], [8.7, 8.07, 12.29], [7.02, 4.42, 13.43], [8.13, 2.04, 13.57], [2.5, 1.21, 13.92], [0.85, 4.33, 14.54], [6.04, 1.08, 14.88], [4.39, 4.2, 15.5], [6.97, 3.37, 15.85], [8.08, 0.99, 16.0], [7.03, 5.79, 17.13], [4.3, 7.73, 17.24], [3.35, 3.0, 17.25], [2.34, 6.49, 17.32], [4.53, 5.22, 18.04], [8.23, 3.97, 18.09], [5.81, 2.86, 18.23], [1.4, 1.2, 19.46], [7.2, 0.09, 19.6], [3.32, 7.29, 19.65], [5.51, 6.01, 20.37], [3.87, 1.06, 20.44], [3.55, 4.77, 20.45], [0.82, 6.71, 20.56], [7.35, 3.07, 21.69], [0.25, 0.69, 21.84], [3.46, 8.3, 22.19], [1.18, 2.98, 22.81], [7.0, 8.17, 23.15], [4.72, 2.85, 23.77], [7.3, 2.02, 24.12], [0.84, 8.08, 24.26], [7.36, 4.44, 25.4], [4.63, 6.38, 25.51], [3.67, 1.64, 25.52], [2.65, 5.17, 25.75], [4.88, 3.84, 26.28], [0.33, 2.61, 26.37], [6.14, 1.5, 26.49], [2.45, 8.36, 27.39], [7.61, 6.82, 28.88], [3.76, 6.03, 28.04], [5.85, 4.56, 28.67], [5.37, 8.1, 28.83], [3.82, 3.38, 28.59], [1.51, 5.42, 29.43], [7.65, 1.46, 30.1], [1.57, 8.0, 29.6], [3.99, 7.06, 30.47], [1.19, 0.93, 31.58], [6.55, 11.2, 6.52], [4.55, 13.95, 7.31], [7.0, 13.06, 8.16], [8.6, 11.18, 7.62], [7.1, 15.61, 8.42], [4.08, 9.17, 9.11], [3.2, 12.93, 8.96], [2.68, 16.43, 9.02], [4.79, 15.01, 9.74], [9.12, 14.22, 9.03], [6.09, 12.55, 10.32], [1.7, 10.99, 11.21], [7.54, 9.89, 11.3], [2.98, 8.64, 11.41], [5.82, 15.81, 12.1], [4.18, 10.86, 12.17], [3.86, 14.57, 12.18], [9.33, 16.51, 12.29], [7.65, 12.87, 13.43], [8.76, 10.48, 13.57], [3.13, 9.65, 13.92], [1.48, 12.77, 14.54], [6.68, 9.53, 14.88], [5.03, 12.65, 15.5], [7.6, 11.82, 15.85], [8.71, 9.44, 16.0], [7.67, 14.24, 17.13], [4.94, 16.18, 17.24], [3.98, 11.44, 17.25], [2.97, 14.94, 17.32], [5.16, 13.66, 18.04], [8.86, 12.42, 18.09], [6.45, 11.3, 18.23], [2.04, 9.65, 19.46], [7.83, 8.53, 19.6], [3.96, 15.73, 19.65], [6.15, 14.46, 20.37], [4.51, 9.51, 20.44], [4.19, 13.21, 20.45], [1.46, 15.16, 20.56], [7.98, 11.51, 21.69], [0.89, 9.13, 21.84], [4.1, 16.75, 22.19], [1.81, 11.42, 22.81], [7.64, 16.62, 23.15], [5.36, 11.29, 23.77], [7.93, 10.46, 24.12], [1.47, 16.53, 24.26], [8.0, 12.88, 25.4], [5.27, 14.83, 25.51], [4.31, 10.09, 25.52], [3.29, 13.61, 25.71], [5.52, 12.29, 26.27], [0.97, 11.05, 26.35], [6.79, 9.94, 26.48], [3.13, 16.86, 27.48], [8.21, 15.22, 28.78], [4.39, 14.41, 28.01], [6.48, 12.97, 28.67], [5.97, 16.48, 28.83], [4.46, 11.77, 28.56], [2.1, 13.75, 29.28], [8.32, 10.06, 29.98], [2.18, 16.29, 29.59], [4.6, 15.38, 30.46], [2.21, 10.03, 31.0], [8.25, 8.05, 53.88], [6.35, 9.07, 51.96], [2.14, 9.12, 52.03], [2.34, 6.81, 50.57], [8.3, 10.21, 50.45], [8.49, 7.9, 49.0], [4.3, 7.94, 49.03], [2.29, 9.0, 46.79], [6.4, 9.0, 46.79], [8.38, 10.14, 44.55], [2.38, 6.76, 44.55], [4.4, 7.87, 43.09], [8.5, 7.87, 43.09], [2.31, 8.98, 41.64], [6.41, 8.98, 41.64], [2.4, 6.74, 39.39], [8.39, 10.12, 39.39], [8.54, 7.84, 37.25], [4.45, 7.82, 37.2], [6.44, 8.94, 35.71], [2.36, 8.93, 35.71], [2.45, 6.64, 34.35], [8.48, 9.97, 34.3], [8.61, 7.71, 32.52], [6.36, 4.67, 53.88], [4.45, 5.69, 51.96], [8.44, 5.74, 52.03], [0.45, 3.43, 50.57], [6.41, 6.83, 50.45], [6.59, 4.52, 49.0], [2.4, 4.56, 49.03], [8.6, 5.62, 46.79], [4.5, 5.62, 46.79], [6.48, 6.76, 44.55], [0.49, 3.38, 44.55], [2.5, 4.49, 43.09], [6.6, 4.49, 43.09], [8.62, 5.6, 41.64], [4.52, 5.6, 41.64], [0.5, 3.36, 39.39], [6.5, 6.74, 39.39], [6.62, 4.43, 37.24], [2.59, 4.41, 37.22], [4.54, 5.56, 35.71], [0.49, 5.53, 35.81], [0.56, 3.3, 34.35], [6.62, 6.61, 34.34], [6.88, 4.36, 32.3], [4.46, 1.29, 53.88], [2.56, 2.32, 51.96], [6.55, 2.37, 52.03], [6.76, 0.05, 50.57], [4.51, 3.45, 50.45], [4.7, 1.14, 49.0], [0.51, 1.19, 49.03], [6.71, 2.24, 46.79], [2.61, 2.24, 46.79], [4.59, 3.38, 44.55], [8.07, 16.9, 44.55], [0.61, 1.11, 43.09], [4.71, 1.11, 43.09], [6.72, 2.22, 41.64], [2.62, 2.22, 41.64], [8.08, 16.88, 39.39], [4.6, 3.36, 39.39], [4.75, 1.06, 37.21], [0.68, 1.04, 37.19], [2.66, 2.17, 35.68], [6.79, 2.16, 35.76], [8.14, 16.78, 34.28], [4.75, 3.27, 34.29], [4.76, 1.09, 32.28], [3.84, 14.8, 53.88], [1.93, 15.83, 51.96], [5.92, 15.88, 52.03], [6.13, 13.56, 50.57], [2.62, 0.07, 50.45], [4.07, 14.65, 49.0], [8.09, 14.7, 49.03], [6.08, 15.75, 46.79], [1.98, 15.75, 46.79], [3.96, 16.9, 44.55], [6.17, 13.52, 44.55], [8.19, 14.63, 43.09], [4.08, 14.63, 43.09], [6.1, 15.73, 41.64], [2.0, 15.73, 41.64], [6.19, 13.5, 39.39], [3.98, 16.88, 39.39], [4.12, 14.59, 37.21], [8.27, 14.55, 37.16], [2.07, 15.68, 35.68], [6.15, 15.68, 35.74], [6.29, 13.39, 34.31], [4.12, 16.78, 34.29], [4.37, 12.25, 32.22], [1.94, 11.43, 53.88], [8.24, 12.45, 51.96], [4.03, 12.5, 52.03], [4.24, 10.19, 50.57], [1.99, 13.59, 50.45], [2.18, 11.27, 49.0], [6.19, 11.32, 49.03], [4.19, 12.37, 46.79], [8.29, 12.37, 46.79], [2.07, 13.52, 44.55], [4.28, 10.14, 44.55], [6.29, 11.25, 43.09], [2.19, 11.25, 43.09], [4.2, 12.36, 41.64], [8.31, 12.36, 41.64], [4.29, 10.12, 39.39], [2.08, 13.5, 39.39], [2.23, 11.2, 37.22], [6.36, 11.2, 37.22], [8.38, 12.27, 35.7], [4.26, 12.28, 35.81], [4.38, 10.07, 34.32], [2.21, 13.38, 34.26], [8.3, 14.47, 32.34]], "largest_force_eV_per_A": 0.038}, "notes_on_the_results": {"warnings": ["Alone, the slab of Nb₂Se₉ has states deep in its gap, as a face that isn't fully reconstructed does. Its bare levels, the dipole and the work may therefore be far from a real surface's, and so may the line-up where the crystals hardly bond.", "The slab of TlErS₂ carries a field, by which its levels are put 0.19 eV higher at the interface than in its middle. The values are less sure for that.", "TlErS₂'s bare levels, and so the dipole, are those of its partly filled plane, and may be far from a real surface's. So may the line-up, where the crystals hardly bond.", "The joined cell has next to no gap in r²SCAN, so the offsets depend on how the states there are filled.", "The joined cell has rearranged, moving an atom of Se in Nb₂Se₉ by 1.2 Å and an atom of Tl in TlErS₂ by 3.9 Å, and another search could end elsewhere.", "Alone, the slab of TlErS₂ has rearranged, moving an atom of Tl by 3.8 Å, much as in the joined cell. Its bare levels are that slab's, and the work is measured against it."]}, "run_times": ["structure search with the learned potential PET-MAD and D3 (252 atoms): 698 s on 16 vCPUs (AMD EPYC).", "r²SCAN+rVV10 potentials and edges of a bulk crystal in our DFT code, 2 runs (4 to 22 atoms): 5 to 24 s each on 16 vCPUs (AMD EPYC).", "HSE06 band edges of a bulk crystal in our DFT code (22 atoms): 25 s on 60 vCPUs (AMD EPYC).", "HSE06 band edges of a bulk crystal in our DFT code (4 atoms): 23 s on 16 vCPUs (AMD EPYC).", "r²SCAN+rVV10 relaxation of a slab in our DFT code, 3 runs (120 to 252 atoms): 399 to 2,233 s each on 16 vCPUs (AMD EPYC, Intel Xeon).", "r²SCAN+rVV10 single point of a slab in our DFT code (252 atoms): 497 s on 60 vCPUs (AMD EPYC).", "r²SCAN+rVV10 single point of a slab in our DFT code, 2 runs (120 to 132 atoms): 120 to 167 s each on 16 vCPUs (AMD EPYC)."]}